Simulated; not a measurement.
{"series": "Selective deposition: each precursor on a layer of SiMe₂(nBu)(NMe₂) [butyl(dimethylamino)dimethylsilane] on bare Ru(0001)", "what_changes": "the precursor", "about": "These values are gathered from the members' own records, and the series may have further members that aren't given here. A pair of members is compared in the methods that have both. The methods disagree on it if two put it in opposite orders, each by more than any stated margin, and it's otherwise too close to tell if one is within that margin. Signs are counted likewise. A percentage is null where the mean size is within the margin. Agreement between methods doesn't show that they're right.", "quantities": [{"quantity": "the whole precursor's adsorption energy on the full layer, in eV", "methods_and_checks": ["Plane-wave PAW DFT on slabs in the DFT code. Learned potentials proposed the structures, r²SCAN+rVV10 converged them, and any other method is a single point on those. Energies have no zero-point terms. Each member has the fastest of its searched reactions, by transition-state theory at 250 °C and 10 Pa, so the sort can change along the series. A product can fall back until its by-product leaves, or until a further step uses it up, which is assumed to take a second. An H atom that splits off an arriving molecule on a metal is assumed not to return. The layer is one packing in a small periodic cell, on an ideal slab, and a missing molecule repeats in every cell. A real layer has a range of gaps, and boundaries and dirt, and can spread aside to make room. A co-reactant can also change it, as by hydrolysing a silane's remaining ligands. So these numbers don't say whether a real film grows. No barrier in a layer has been checked against a measurement. Forty cases on layers were searched again, from another seed and with twice the effort. In r²SCAN+rVV10, 76 bound states moved by 0.06 eV on average (5% of the binding), and three were lower by 0.2 to 0.9 eV. 126 reactions' tops moved by 0.15 eV (13% of their mean distance from the gas's level): 12 were lower by 0.2 to 1.3 eV, and 14 higher by 0.2 to 1.0. So the fastest rate at 250 °C moved over a hundredfold on 17 of 75 faces. Both searches share their potentials and their rules for sites, and can miss the same path. These are calculated steps on ideal slabs, and no forecast of whether or where a film grows, even where the methods agree. A rule that we built on such steps called 22 of 50 published cases of selective deposition rightly (44%), where always saying “no selectivity” gets 25."], "members": [{"member": "Hf(NMe₂)₄ [tetrakis(dimethylamido)hafnium]", "r²SCAN+rVV10": -0.78, "rev-vdW-DF2": -0.68, "optB88-vdW": -1.04}, {"member": "HfCl₄ [hafnium tetrachloride]", "note": "It binds more strongly beyond a barrier to its entry.", "r²SCAN+rVV10": -0.57, "rev-vdW-DF2": -0.47, "optB88-vdW": -0.7}, {"member": "HfCp(NMe₂)₃ [(cyclopentadienyl)tris(dimethylamido)hafnium]", "r²SCAN+rVV10": -0.78, "rev-vdW-DF2": -0.68, "optB88-vdW": -1.03}, {"member": "Ru(tmm)(CO)₃ [tricarbonyl(trimethylenemethane)ruthenium]", "note": "It binds more strongly beyond a barrier to its entry.", "r²SCAN+rVV10": -0.67, "rev-vdW-DF2": -0.57, "optB88-vdW": -0.84}, {"member": "RuO₄ [ruthenium tetroxide]", "note": "No sound bound state of the whole precursor was found, but a pose reacted as DFT relaxed it."}]}, {"quantity": "the energy of the fastest reaction's top on the full layer, from the reactants, in eV"}, {"quantity": "the whole precursor's adsorption energy on the layer with one molecule missing, in eV", "methods_and_checks": ["Plane-wave PAW DFT on slabs in the DFT code. Learned potentials proposed the structures, r²SCAN+rVV10 converged them, and any other method is a single point on those. Energies have no zero-point terms. Each member has the fastest of its searched reactions, by transition-state theory at 250 °C and 10 Pa, so the sort can change along the series. A product can fall back until its by-product leaves, or until a further step uses it up, which is assumed to take a second. An H atom that splits off an arriving molecule on a metal is assumed not to return. The layer is one packing in a small periodic cell, on an ideal slab, and a missing molecule repeats in every cell. A real layer has a range of gaps, and boundaries and dirt, and can spread aside to make room. A co-reactant can also change it, as by hydrolysing a silane's remaining ligands. So these numbers don't say whether a real film grows. No barrier in a layer has been checked against a measurement. Forty cases on layers were searched again, from another seed and with twice the effort. In r²SCAN+rVV10, 76 bound states moved by 0.06 eV on average (5% of the binding), and three were lower by 0.2 to 0.9 eV. 126 reactions' tops moved by 0.15 eV (13% of their mean distance from the gas's level): 12 were lower by 0.2 to 1.3 eV, and 14 higher by 0.2 to 1.0. So the fastest rate at 250 °C moved over a hundredfold on 17 of 75 faces. Both searches share their potentials and their rules for sites, and can miss the same path. These are calculated steps on ideal slabs, and no forecast of whether or where a film grows, even where the methods agree. A rule that we built on such steps called 22 of 50 published cases of selective deposition rightly (44%), where always saying “no selectivity” gets 25."], "members": [{"member": "Hf(NMe₂)₄ [tetrakis(dimethylamido)hafnium]", "r²SCAN+rVV10": -2.38, "rev-vdW-DF2": -1.76, "optB88-vdW": -1.99}, {"member": "HfCl₄ [hafnium tetrachloride]", "r²SCAN+rVV10": -3.36, "rev-vdW-DF2": -2.83, "optB88-vdW": -2.92}, {"member": "HfCp(NMe₂)₃ [(cyclopentadienyl)tris(dimethylamido)hafnium]", "r²SCAN+rVV10": -1.96, "rev-vdW-DF2": -1.61, "optB88-vdW": -1.74}, {"member": "Ru(tmm)(CO)₃ [tricarbonyl(trimethylenemethane)ruthenium]", "r²SCAN+rVV10": -3.97, "rev-vdW-DF2": -3.32, "optB88-vdW": -3.26}, {"member": "RuO₄ [ruthenium tetroxide]", "note": "No sound bound state of the whole precursor was found, but a pose reacted as DFT relaxed it."}]}, {"quantity": "the energy of the fastest reaction's top on the layer with one molecule missing, from the reactants, in eV"}]}